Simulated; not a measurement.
{"film": "amorphous In–Ga oxide (In:Ga = 1:2)", "defect": "an added H₂ molecule", "series": "H₂ molecules in amorphous In–Ga oxide (In:Ga = 1:2), from site to site", "method": "Plane-wave PAW DFT in our DFT code, at the one k-point (¼, ¼, ¼) and at the film's own fixed lattice. r²SCAN found the structures, with the middle of a smooth cutoff at 330 eV in the searches and then at 540 eV. HSE06, DD-PBE0 and HISS are single points at those structures, at 510 eV. DD-PBE0 has 1/ε∞ = 0.284 of exact exchange, by the film's calculated ε∞, and HISS is a double range-separated hybrid. An even number of electrons was relaxed without spin, and then tested for a lower magnetic state in r²SCAN, but in the hybrids only at saddles with a narrow gap. \"HSE06, relaxed\" is no single point, but has each structure converged again in HSE06. At each charge DFT relaxed starting structures about the site, and for a full shell that stayed there a learned potential proposed more. The lowest form at the site was taken, which needn't be the lowest in the cell. Where hops were searched, it then settled, step by step, into any lower minimum that it reaches with its electrons kept, either over less than 0.2 eV or, if that minimum is no hop away, by a way no higher than its lowest hop. Values are for the settled form unless they say otherwise. Only intact H₂ was searched, and a split pair may lie lower. Its turning is treated as a harmonic vibration, which is crude in a wide void. A hop moves an O or H by over 1.5 Å to another site, or changes what an H is bonded to. It keeps any trapped electrons at every minimum and saddle on its way, and in r²SCAN has a barrier back of at least 0.15 eV. Its barrier is r²SCAN's highest saddle over the start, with no zero-point energy or correction for images. Where it has several, those within 0.1 eV of that one were tested too, and some lower ones, as where its prefactor is large. Its rate adds the waiting time over any of them that lengthens the wait by a quarter or more in some method. An untested one may still be the slowest. A rate is along that one way, and counts no time in any minimum but the start. A hop's end may fall further. A single hop may be undone, so these aren't the activation energies of diffusion. Climbing-image nudged elastic bands (NEBs) ran towards the likeliest neighbouring minima. A saddle was sought at each hump, and any that converged was relaxed down both sides, until saddles, or NEBs with no hump, joined the two ends, or a few rounds had run. The lowest hops found are given, with each sort of end in turn. Rates are from harmonic transition-state theory with quantum modes and no thermal expansion, times Skodje and Truhlar's tunnelling factor for a parabolic barrier. A prefactor is one saddle's rate divided by exp(−barrier/kT), so it includes the zero-point energy, which the barrier leaves out. Every method's rate has r²SCAN's prefactor, in which any other mode within 15 cm⁻¹ of zero counts as 15. The modes are the whole cell's, at the lower cutoff. Structures and charges are r²SCAN's. In, Ga and Zn count as bonded to O within 2.65, 2.35 and 2.5 Å, and to H within 2.45, 2.2 and 2.25. A bond to O is broken or made if it passes that by 0.15 Å on both sides. Coordinates are in Å from the O, the vacant site, the H or the middle of two H.", "film's_making": "The film is modelled by 8 cubic, periodic and stoichiometric cells of 180 atoms, with no surface and no hydrogen of their own. A learned potential cooled each from a melt, at 10 K/ps from 1,900 to 700 K, at no pressure. r²SCAN relaxed the cells to zero pressure, though a cube keeps a shear stress of about 1 GPa, and aged them: it put a vacancy (neutral, and +2) or a proton at each O, or a hydride beside each metal atom, relaxed, undid that and relaxed again, and kept any form that was over 0.04 eV lower with no O–O or metal–metal bond. A wider search can still find lower ones. A sputtered or ALD film isn't made so, and its structure may differ.", "known_errors": "At 34 sites r²SCAN's search was repeated with twice the effort and another seed. Of their 50 lowest barriers, 37 stayed within 0.05 eV. The rest moved by a median of 24%, and three several-fold, mostly as the defect began in another form. At the full cutoff and with opposite finite differences, 12 hops' r²SCAN prefactors moved by 0.08 of a decade (root mean square; 20%), but the harmonic approximation itself wasn't tested. Converged again in cells eight times as large, in r²SCAN at the lower cutoff, 61 barriers moved by 0.10 eV (root mean square; 12% of their mean), and most where the defect rearranges the film widely. Nine more had saddles whose filled level lay over r²SCAN's conduction edge or within 0.3 eV of it, and at least four of those ionised. Even with their electrons kept at the defect, the nine fell by 25% on average (17% in HSE06 at those structures), and two by over 75%. At the same structures, 31 r²SCAN barriers differed in VASP by 0.05 eV (root mean square; 6%). Against the RPA at the same structures, 36 barriers of defects with H were on average 12% lower in r²SCAN, and 7 to 8% in HSE06 and DD-PBE0, while HISS's scattered by 12%. For 24 of bare vacancies, the root mean square difference was 5% in HSE06 and DD-PBE0, 10% in r²SCAN and 14% in HISS.", "lab_check": "We found no measured barrier or rate that is known to be this defect's, so these values are unchecked. Models of films' anneals and transistors' drift that were built on like calculations have missed their tests against measurements.", "cell": {"atoms": "In24 Ga48 O108", "side_Å": 13.07, "film's_density_g/cm³": 5.82}, "site": "cell 6, site 82, an O that was chosen beside its cell's widest void", "charges": [{"charge": "0", "start": {"hydrogen_is": "H₂", "hydrogen": [{"nearest_O_Å": 2.311, "other_H_Å": 0.745, "Bader_charge_e": -0.02}, {"nearest_O_Å": 2.185, "other_H_Å": 0.745, "Bader_charge_e": -0.01}]}, "search": "33 relaxations at neighbouring places, 27 NEBs and 31 saddles", "hops": [{"hop": "from H₂ to one H on metal and a hydroxyl", "saddles_on_the_way": 1, "H_moves_Å": [1.48, 1.82], "film's_change": {"furthest_move": "O by 0.77 Å", "move_over_0.5_Å": "2 O", "bonds_broken": "1 In–O"}, "saddle": {"its_unstable_mode_moves_most": "H", "hydrogen": [{"nearest_O_Å": 2.215, "its_metals": "In at 2.04 Å (5 O)", "other_H_Å": 0.886, "Bader_charge_e": -0.33}, {"nearest_O_Å": 1.347, "next_O_Å": 2.66, "between_those_O_Å": 3.08, "nearest_O's_metals": "Ga at 1.82 Å (4 O), In at 2.15 Å (6 O), In at 2.61 Å (5 O)", "its_metals": "In at 2.14 Å (5 O)", "other_H_Å": 0.886, "Bader_charge_e": 0.33}], "atoms_within_3.5_Å_of_the_moving_H_xyz": "H 0.00 0.00 0.00; H 0.64 0.48 0.38; O -1.17 -0.55 -0.36; In -0.91 1.65 1.02; O 0.73 0.64 -2.48; Ga -1.47 -2.28 0.12; O 2.22 -1.85 0.36; O -1.65 2.17 -1.07; O 2.99 0.76 -0.19; O 0.74 2.03 2.33; In -2.80 0.31 -1.48; Ga 2.50 0.51 -1.97; O 0.90 3.08 -0.35; Ga 1.72 -2.44 -1.34; O -2.12 0.46 2.50; O 0.07 -3.39 0.06; O 0.26 -2.24 -2.59; In 0.07 2.60 -2.29", "imaginary_wavenumber_cm⁻¹": 758}, "end": {"hydrogen_is": "one H on metal and a hydroxyl", "hydrogen": [{"nearest_O_Å": 2.3, "its_metals": "In at 1.74 Å (5 O)", "other_H_Å": 1.346, "Bader_charge_e": -0.38}, {"nearest_O_Å": 0.984, "next_O_Å": 2.64, "between_those_O_Å": 2.88, "nearest_O's_metals": "Ga at 1.83 Å (4 O), In at 2.21 Å (6 O)", "other_H_Å": 1.346, "Bader_charge_e": 0.57}]}, "end_over_the_start_eV": {"r²SCAN": 0.11, "HSE06": -0.1, "DD-PBE0": -0.14, "HISS": -0.27, "HSE06, relaxed": -0.1}, "barrier_eV": {"r²SCAN": 0.69, "HSE06": 0.64, "DD-PBE0": 0.64, "HISS": 0.64, "HSE06, relaxed": 0.65}, "barrier's_range_across_methods": {"eV": 0.06, "percent_of_their_mean": 9}, "zero-point_change_eV": -0.01, "rates": {"100 °C": {"prefactor_THz": 12.0, "log10_of_the_rate_per_second": {"r²SCAN": 3.7, "HSE06": 4.4, "DD-PBE0": 4.4, "HISS": 4.4, "HSE06, relaxed": 4.3}, "range_in_decades": 0.8, "H's_rate_over_D's": 2.4}, "250 °C": {"prefactor_THz": 7.4, "log10_of_the_rate_per_second": {"r²SCAN": 6.2, "HSE06": 6.7, "DD-PBE0": 6.7, "HISS": 6.7, "HSE06, relaxed": 6.6}, "range_in_decades": 0.5, "H's_rate_over_D's": 2.1}, "400 °C": {"prefactor_THz": 5.5, "log10_of_the_rate_per_second": {"r²SCAN": 7.5, "HSE06": 7.9, "DD-PBE0": 8.0, "HISS": 7.9, "HSE06, relaxed": 7.9}, "range_in_decades": 0.4, "H's_rate_over_D's": 2.0}}}, {"hop": "from H₂ to one H on metal and a hydroxyl", "saddles_on_the_way": 1, "H_moves_Å": [1.08, 1.33], "film's_change": {"furthest_move": "O by 0.42 Å"}, "saddle": {"its_unstable_mode_moves_most": "H", "hydrogen": [{"nearest_O_Å": 2.243, "other_H_Å": 1.13, "Bader_charge_e": -0.49}, {"nearest_O_Å": 1.148, "next_O_Å": 2.51, "between_those_O_Å": 2.55, "nearest_O's_metals": "Ga at 1.94 Å (5 O), Ga at 2.14 Å (5 O), In at 2.16 Å (6 O)", "other_H_Å": 1.13, "Bader_charge_e": 0.45}], "atoms_within_3.5_Å_of_the_moving_H_xyz": "H 0.00 0.00 0.00; H -0.86 0.23 0.70; O 0.92 -0.53 -0.44; In 0.34 -1.94 1.09; Ga 2.32 0.86 0.39; O -1.01 -2.13 -0.85; O 1.52 0.15 2.09; Ga 0.56 -1.25 -2.21; O 1.63 1.97 -0.91; O -2.31 0.90 -1.15; Ga -2.50 -0.90 -0.74; O -0.65 -1.35 2.83; In -2.07 2.63 0.12; O -0.43 3.11 1.37", "imaginary_wavenumber_cm⁻¹": 862}, "end": {"hydrogen_is": "one H on metal and a hydroxyl", "hydrogen": [{"nearest_O_Å": 2.49, "its_metals": "In at 2.05 Å (6 O), In at 2.16 Å (6 O)", "other_H_Å": 1.876, "Bader_charge_e": -0.51}, {"nearest_O_Å": 0.979, "next_O_Å": 2.32, "between_those_O_Å": 2.6, "nearest_O's_metals": "Ga at 1.96 Å (5 O), In at 2.20 Å (6 O), Ga at 2.24 Å (5 O)", "other_H_Å": 1.876, "Bader_charge_e": 0.58}]}, "end_over_the_start_eV": {"r²SCAN": 0.67, "HSE06": 0.61, "DD-PBE0": 0.62, "HISS": 0.72, "HSE06, relaxed": 0.61}, "barrier_eV": {"r²SCAN": 0.84, "HSE06": 0.84, "DD-PBE0": 0.87, "HISS": 1.0, "HSE06, relaxed": 0.84}, "barrier's_range_across_methods": {"eV": 0.16, "percent_of_their_mean": 18}, "zero-point_change_eV": -0.07, "rates": {"100 °C": {"prefactor_THz": 120.0, "log10_of_the_rate_per_second": {"r²SCAN": 2.7, "HSE06": 2.7, "DD-PBE0": 2.4, "HISS": 0.6, "HSE06, relaxed": 2.7}, "range_in_decades": 2.1, "H's_rate_over_D's": 3.5}, "250 °C": {"prefactor_THz": 45.0, "log10_of_the_rate_per_second": {"r²SCAN": 5.6, "HSE06": 5.5, "DD-PBE0": 5.3, "HISS": 4.0, "HSE06, relaxed": 5.5}, "range_in_decades": 1.5, "H's_rate_over_D's": 2.8}, "400 °C": {"prefactor_THz": 26.0, "log10_of_the_rate_per_second": {"r²SCAN": 7.1, "HSE06": 7.1, "DD-PBE0": 6.9, "HISS": 5.9, "HSE06, relaxed": 7.1}, "range_in_decades": 1.2, "H's_rate_over_D's": 2.4}}}, {"hop": "H₂ moves to another place", "saddles_on_the_way": 1, "H_moves_Å": [5.21, 4.51], "film's_change": {"furthest_move": "Ga by 0.92 Å", "move_over_0.5_Å": "1 Ga and 1 O", "bonds_broken": "1 Ga–O", "bonds_made": "2 Ga–O"}, "saddle": {"its_unstable_mode_moves_most": "H", "hydrogen": [{"nearest_O_Å": 1.959, "its_metals": "In at 2.05 Å (5 O)", "other_H_Å": 0.756, "Bader_charge_e": -0.05}, {"nearest_O_Å": 1.679, "its_metals": "In at 2.03 Å (5 O), Ga at 2.12 Å (4 O)", "other_H_Å": 0.756, "Bader_charge_e": 0.03}], "atoms_within_3.5_Å_of_the_moving_H_xyz": "H 0.00 0.00 0.00; H -0.19 0.28 0.68; O -0.05 -0.37 -1.64; In 1.78 -0.20 0.95; Ga -1.51 0.83 -1.23; O -2.24 0.74 0.48; O 0.89 -2.12 0.99; O 2.26 0.85 -0.78; O 0.42 0.46 2.53; Ga -0.29 -2.19 -1.78; O -2.03 -1.92 1.19; Ga 1.63 0.40 -2.53; In -1.43 1.66 2.29; O -1.13 2.62 -1.48; Ga -0.52 -2.42 2.16", "imaginary_wavenumber_cm⁻¹": 314}, "end": {"hydrogen_is": "H₂", "hydrogen": [{"nearest_O_Å": 2.104, "its_metals": "Ga at 2.15 Å (4 O)", "other_H_Å": 0.755, "Bader_charge_e": -0.04}, {"nearest_O_Å": 2.048, "its_metals": "Ga at 2.16 Å (4 O)", "other_H_Å": 0.755, "Bader_charge_e": 0.02}]}, "end_over_the_start_eV": {"r²SCAN": 0.6, "HSE06": 0.61, "DD-PBE0": 0.63, "HISS": 0.73, "HSE06, relaxed": 0.6}, "barrier_eV": {"r²SCAN": 1.73, "HSE06": 1.67, "DD-PBE0": 1.68, "HISS": 1.75, "HSE06, relaxed": 1.67}, "barrier's_range_across_methods": {"eV": 0.08, "percent_of_their_mean": 5}, "zero-point_change_eV": 0.09, "rates": {"100 °C": {"prefactor_THz": 0.089, "log10_of_the_rate_per_second": {"r²SCAN": -12.4, "HSE06": -11.7, "DD-PBE0": -11.8, "HISS": -12.6, "HSE06, relaxed": -11.6}, "range_in_decades": 1.0, "H's_rate_over_D's": 0.9}, "250 °C": {"prefactor_THz": 0.15, "log10_of_the_rate_per_second": {"r²SCAN": -5.5, "HSE06": -5.0, "DD-PBE0": -5.1, "HISS": -5.7, "HSE06, relaxed": -4.9}, "range_in_decades": 0.7, "H's_rate_over_D's": 1.1}, "400 °C": {"prefactor_THz": 0.18, "log10_of_the_rate_per_second": {"r²SCAN": -1.7, "HSE06": -1.3, "DD-PBE0": -1.4, "HISS": -1.8, "HSE06, relaxed": -1.2}, "range_in_decades": 0.6, "H's_rate_over_D's": 1.2}}}]}], "note_on_the_runs": "A run of rough relaxations has up to four, with the time of all and the steps of the longest.", "run_times": ["rough r²SCAN relaxations of a search, in our DFT code, 9 runs (182 atoms): 128 to 1,039 s each on 4 vCPUs (AMD EPYC, Intel Xeon).", "rough r²SCAN bands, with their saddles and descents, in our DFT code, 18 runs (182 atoms): 479 to 5,088 s each on 8 vCPUs (AMD EPYC, Intel Xeon).", "rough r²SCAN bands, with their saddles and descents, in our DFT code, 9 runs (182 atoms): 810 to 3,266 s each on 4 vCPUs (AMD EPYC, Intel Xeon).", "r²SCAN saddle search and single point, in our DFT code, 3 runs (182 atoms): 218 to 247 s each on 8 vCPUs (AMD EPYC).", "single points in HSE06, DD-PBE0, HISS, with the search for lower states, in our DFT code, 6 runs (182 atoms): 42 to 75 s each on one H100.", "HSE06 saddle search and single point, in our DFT code, 3 runs (182 atoms): 31 to 40 s each on one H100.", "r²SCAN relaxation and single point, in our DFT code, 3 runs (182 atoms): 169 to 249 s each on 8 vCPUs (AMD EPYC).", "HSE06 relaxation and single point, in our DFT code, 3 runs (182 atoms): 27 to 32 s each on one H100.", "the whole cell's rough r²SCAN force constants, by finite differences, in our DFT code, 4 runs (182 atoms): 228 to 289 s each on one H100."]}